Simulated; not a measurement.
{"formula": "K4RaCl6", "space_group": "Cmcm", "property": "orbital make-up of the electronic states", "method": {"name": "r²SCAN+rVV10, with Löwdin's projections of the states", "program": "our DFT code", "known_error": "In our tests on 61 crystals, our DFT code and VASP agreed within 0.05 eV on a centre and 1 point on a share nine times in ten, but another choice of orbitals often changes a share by 10 to 60% of itself, and typically moves a centre by 0.1 eV, or by 0.3 for an early metal's d and 0.7 for a metal's p."}, "notes": ["Our DFT code projects the states on free atoms' orbitals, made orthogonal by Löwdin's method, and our own script averages over energy, so counts and shares are approximate.", "A shell's centre is the mean energy of the middle 80% of its filled states, over all its element's atoms, and its marks are the means around their 10% and 90% points. Its count includes its share of the bonds, so a formally empty shell has one too.", "Energies are from the valence-band top, and states are counted down to −17 eV. A shell may have gaps between its marks, so its centre is a mean and needn't be a level. Weight in a distant band can pull a mark far out, and the centre too.", "The shares of the highest filled and the lowest empty state are means over any states that are degenerate with them. Those within 0.3 eV can differ, since a flatter band nearby can outweigh that state.", "The empty d shell of Ra is projected on for the shares, and not for the counts.", "The d shell of Ra is wide enough to take in part of the neighbours' states, so its weight in the filled states can be too high.", "The values leave out spin–orbit coupling.", "The remaining notes are on the crystal's structure and ground state.", "Nearly all the compounds of Ra from which the hull is built are copies of like elements' compounds, so a missing competing phase is likelier than usual.", "The gap of a halide in r²SCAN+rVV10 is typically 25 to 35% too narrow, by our tests."], "caution": "Some of these results are doubtful; see the notes after them.", "structure": {"cell": {"a": 4.427, "b": 14.465, "c": 21.592}, "sites": [["K", "8f", 0, 0.09, 0.1287], ["K", "8f", 0, 0.3592, 0.0393], ["Ra", "4c", 0, 0.8381, 0.25], ["Cl", "4a", 0, 0, 0], ["Cl", "4c", 0, 0.1869, 0.25], ["Cl", "8f", 0, 0.2664, 0.5948], ["Cl", "8f", 0, 0.446, 0.167]], "relaxed_in": "r²SCAN+rVV10", "starting_structure": "a guess, made by putting other elements into another crystal's structure, with its cell estimated from like compounds, by learned potentials and a fit to DFT's volumes"}, "values": {"filled_shells": {"K 3p": {"electrons_per_atom": 6.0, "centre_eV": -10.94, "lower_mark_eV": -11.0, "upper_mark_eV": -10.8}, "Cl 3p": {"electrons_per_atom": 5.8, "centre_eV": -0.65, "lower_mark_eV": -1.2, "upper_mark_eV": -0.2}}, "shares_within_0.3_eV_of_the_valence_band_top_percent": {"Cl 3p": 98, "the rest": 2}, "shares_within_0.3_eV_of_the_conduction_band_bottom_percent": {"Ra 6d": 8, "Cl 3p": 2, "the rest": 90}, "shares_of_the_highest_filled_state_percent": {"Cl 3p": 99, "the rest": 1}, "shares_of_the_lowest_empty_state_percent": {"Ra 6d": 4, "the rest": 95}}, "ground_state": {"method": "r²SCAN+rVV10", "program": "our DFT code", "energy_above_hull_meV_per_atom": 34, "magnetic_order": "none"}, "notes_on_the_results": {"notes": ["The highest energy at which K 3p holds most of the states is −10.73 eV, and the next band begins 1.80 eV above that.", "The rest of the states lies in shells that aren't named, such as most elements' outer s, or in no orbital, as between the atoms. At the conduction-band bottom it is so large that the named shells are a poor description. Most metals' empty p shells aren't projected on, so their neighbours' counts and shares take in part of that weight."]}, "run_times": {"this_property": ["Our DFT code, r²SCAN+rVV10 single point with density of states, 2 runs (22 atoms, 108 k-points, 507-point k-mesh for the density of states): 49 s to 2.1 min each on 16 vCPUs.", "Of these, the runs added for the analysis of the shells (methods run: r²SCAN+rVV10) used 34 vCPU-minutes.", "Of these, the runs added for the analysis of the band edges (methods run: r²SCAN+rVV10) used 13 vCPU-minutes.", "A calculation may also rest on runs that weren't added for it."]}}